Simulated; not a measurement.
{"property": "migration barrier, by several methods", "host": "SiGe", "host_structure": "ordered zinc-blende", "defect": "interstitial Fe", "charge": 1, "unpaired_electrons": 3, "definition": "The highest point of the lowest path that was found on which the guest can travel without end in at least one direction, counted from the defect's lowest form (a form is a relaxed local minimum), at a fixed charge and spin. As for diffusion in equilibrium, the path needn't pass through that form, though a guest that starts there has to get out of it first. The guest may take a host atom's site while that atom stays beside it (within 3.3 Å for the lowest form, unless the path has a lower one, and about 4.7 Å on the way, or 0.3 Å more in the larger cell). It leaves out the energy to form the defect, and any trapping at others. That path is r²SCAN's, for travel in all three dimensions. A rough first look in r²SCAN tried the charges +2, +1 and 0. This one was taken as the lowest of those over part of the gap. It needn't be the stable one at a given Fermi level.", "in_every_method": "The structures are r²SCAN's, in fixed supercells on the host's r²SCAN lattice, and the other methods' values are at those. A method shares the doubts of those that it builds on. There is no zero-point, thermal or spin–orbit term, and the two functionals have no added dispersion term. The number of unpaired electrons is held. A charged cell has a uniform background, and no correction, which would nearly cancel in a barrier.", "check_against_measurements": "The measured barriers were of guests and vacancies, mostly in silicon, all under 2.1 eV, and none of a halogen. RPA+ and CCSD(T) came no nearer than r²SCAN. The search can miss a lower form or path, which no later method would mend, and a measured barrier can include trapping or be along a harder direction.", "methods": [{"method": "r²SCAN", "program": "dft", "how": "Plane-wave PAW DFT, on the host's r²SCAN lattice, with the supercell fixed and all atoms free. Forms were relaxed from many starts and joined by climbing-image elastic bands, in r²SCAN at 420 eV, in 64 sites with 2×2×2 k-points. The search then went on from its low forms and hops in 216 sites with one mean-value k-point. In all it took 97 relaxations and 45 bands in r²SCAN. r²SCAN's barrier is from single points on the deciding structures, at 520 eV with 2×2×2 k-points. Those runs were made earlier, and aren't among the times below.", "known_error": "It missed 20 measured barriers in covalent semiconductors by 0.11 eV on average (at worst 0.75 too low).", "doubts": ["Some of these results are doubtful; see the notes after them."], "barrier_eV": 0.61, "notes_on_the_results": {"doubts": ["The search reached its limit of time before it had tried every likely hop, so a lower path is likelier than usual."]}}, {"method": "HSE06", "program": "dft", "how": "r²SCAN's value, plus the change from r²SCAN to HSE06 in self-consistent single points, in 64 sites at 520 eV with 2×2×2 k-points.", "known_error": "It missed 20 measured barriers in covalent semiconductors by 0.14 eV on average (at worst 0.76 too low).", "barrier_eV": 0.64}, {"method": "RPA+ on r²SCAN's orbitals", "program": "dft", "how": "r²SCAN's value, plus the change from r²SCAN to exact exchange with random-phase correlation and a local short-range correction, evaluated once on r²SCAN's orbitals. That is for the whole cell of 64 sites at 500 eV, without the cores' correlation, at the one k-point (½, ½, 0).", "known_error": "It missed 19 measured barriers in covalent semiconductors by 0.11 eV on average (at worst 0.78 too low). Another k-point moved its change by up to 0.24 eV in a test with a small gap, and by 0.03 or less in four others.", "barrier_eV": 0.58, "each_run_with_its_scf": ["22.7 minutes on 32 vCPUs, with 23 GiB", "22.7 minutes on 32 vCPUs, with 23 GiB"]}, {"method": "RPA+ on HSE06's orbitals", "program": "dft", "how": "HSE06's value, plus the change from HSE06 to exact exchange with random-phase correlation and a local short-range correction, evaluated once on HSE06's orbitals. That is for the whole cell of 64 sites at 500 eV, without the cores' correlation, at the one k-point (½, ½, 0).", "known_error": "It missed 20 measured barriers in covalent semiconductors by 0.11 eV on average (at worst 0.77 too low). Other k-points moved its change by up to 0.05 eV in five hops in Si and Ge.", "barrier_eV": 0.59, "each_run_with_its_scf": ["30.1 minutes on 32 vCPUs, with 33 GiB", "32.1 minutes on 32 vCPUs, with 33 GiB"]}, {"method": "CCSD(T) embedded in RPA+", "program": "dft", "how": "The value in RPA+ on HSE06's orbitals, plus the change when coupled cluster with singles, doubles and perturbative triples replaces it for a region around the defect, in the same cell and at the same k-point. It keeps about 8 to 11 virtual natural orbitals for each occupied one, with an MP2 correction for more. The rest of the crystal stays in RPA+.", "known_error": "It missed 20 measured barriers in covalent semiconductors by 0.11 eV on average (at worst 0.73 too low). A larger region or more virtual orbitals moved it by up to 0.03 eV in five simple closed-shell hops.", "why_null": "It wasn't run, since a region of whole shells, with all the nearest neighbours of the atoms that change, would have over about 33 occupied orbitals, the limit that was set for these machines' memory.", "barrier_eV": null}], "structures": {"about": "r²SCAN's places in the smaller cell, in Å, of the atoms near the change, at the minimum and then at the saddle, where like atoms are paired by nearness. The saddle needn't lie beside the minimum, so the arrows needn't show a single hop, and an atom's periodic image may be nearer to the guest than the place that is shown.", "unit_cell_ang": [[5.545, 0.0, 0.0], [0.0, 5.545, 0.0], [0.0, 0.0, 5.545]], "supercell_ang": [[0.0, 0.0, 11.09], [11.09, 0.0, 0.0], [0.0, 11.09, 0.0]], "atoms": ["Fe 0.00 0.00 0.00 → -0.94 -0.94 -1.10", "Ge 0.00 0.00 -2.66 → 0.07 0.07 -2.89", "Si 1.46 -1.46 -1.30 → 1.42 -1.41 -1.28", "Si -1.46 1.46 -1.30 → -1.42 1.42 -1.28", "Si -1.38 -1.38 1.48 → -1.38 -1.39 1.47", "Si 1.39 1.38 1.48 → 1.39 1.39 1.48", "Ge 0.02 -2.82 0.08 → 0.04 -2.89 0.12", "Ge -2.81 0.02 0.08 → -2.89 0.05 0.13", "Ge -0.02 2.82 0.08 → 0.00 2.77 0.10", "Ge 2.82 -0.02 0.08 → 2.77 -0.01 0.10", "Ge 0.00 0.00 2.91 → 0.00 0.00 2.85", "Ge -2.78 -2.78 -2.68 → -2.75 -2.75 -2.65", "Si -1.39 -1.39 -4.05 → -1.39 -1.39 -4.11", "Si -4.16 -1.40 -1.30 → -4.20 -1.39 -1.29"]}, "run_times": ["r²SCAN single point, in the DFT code, 2 runs (65 atoms): 41 to 84 s each on 16 vCPUs (AMD EPYC).", "HSE06 single point, in the DFT code, 2 runs (65 atoms): 665 to 788 s each on 16 vCPUs (AMD EPYC).", "RPA+ single point on r²SCAN's orbitals, in the DFT code, 2 runs (65 atoms): 1,362 to 1,363 s each on 32 vCPUs (AMD EPYC).", "RPA+ single point on HSE06's orbitals, in the DFT code, 2 runs (65 atoms): 1,805 to 1,929 s each on 32 vCPUs (AMD EPYC)."]}